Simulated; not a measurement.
{"series": "Adsorption of OHx on bare rutile TiO₂(110)", "what_changes": "the number of H", "about": "These values are gathered from the members' own records, and the series may have further members that aren't given here. A pair of members is compared in the methods that have both. The methods disagree on it if two put it in opposite orders, each by more than any stated margin, and it's otherwise too close to tell if one is within that margin. Signs are counted likewise. A percentage is null where the mean size is within the margin. Agreement between methods doesn't show that they're right.", "quantities": [{"quantity": "adsorption energy, in eV", "methods_and_checks": ["Plane-wave PAW DFT, with one adsorbate in a periodic slab's cell. A learned potential proposed the poses, r²SCAN+rVV10 relaxed the best, and the other functionals took its lowest structure, which they relaxed again on metals and left as it was elsewhere, so another form may be lower in them. Each value is for the lowest structure found in which the adsorbate stays whole, counted from the clean slab and the free adsorbate, and is negative for binding. A member that reacted in every start, or in effect in its lowest structure, is missing. Reactions weren't searched for and no barrier was calculated, so a member with no remark on a lower product may be only metastable too. Members can also differ in their cell, as each one's coverage shows, and unlike surfaces in their slab's thickness and in how fully they're ended."], "members": [{"member": "O", "note": "0.9 per nm²; O bonded to the surface's Ti at 2.10 Å; its class is unchecked against measurements", "r²SCAN+rVV10": -1.99, "rev-vdW-DF2": -2.28, "RPBE-D3": -1.74, "HSE06-D3": -1.74, "ωB97M-V": -1.76}, {"member": "OH", "note": "0.9 per nm²; O bonded to the surface's Ti at 1.78 Å, with 1 Ti–O bond of the slab opened; this state may have a partly filled band, so its energy may depend more than usual on the coverage; its class is unchecked against measurements; its own record has a doubt", "r²SCAN+rVV10": -1.35, "rev-vdW-DF2": -1.7, "RPBE-D3": -1.46, "HSE06-D3": -0.54}, {"member": "H2O", "note": "0.9 per nm²; O bonded to the surface's Ti at 2.19 Å, hydrogen-bonded", "r²SCAN+rVV10": -1.13, "rev-vdW-DF2": -0.97, "RPBE-D3": -0.85, "HSE06-D3": -1.06, "ωB97M-V": -1.11}], "agreement": {"margin": 0.05, "all methods": {"on_each_member's_sign": {"agree": 3, "disagree": 0}, "on_each_pair's_order": {"agree": 2, "disagree": 1}}, "rev-vdW-DF2 against r²SCAN+rVV10": {"on_each_member's_sign": {"agree": 3, "disagree": 0}, "on_each_pair's_order": {"agree": 3, "disagree": 0}, "mean_difference": -0.16, "mean_absolute_difference_as_percent_of_the_mean_size": 17.9, "mean_absolute_difference_in_changes_between_members_as_percent_of_their_mean_size": 59.3}, "RPBE-D3 against r²SCAN+rVV10": {"on_each_member's_sign": {"agree": 3, "disagree": 0}, "on_each_pair's_order": {"agree": 3, "disagree": 0}, "mean_difference": 0.14, "mean_absolute_difference_as_percent_of_the_mean_size": 14.3, "mean_absolute_difference_in_changes_between_members_as_percent_of_their_mean_size": 45.3}, "HSE06-D3 against r²SCAN+rVV10": {"on_each_member's_sign": {"agree": 3, "disagree": 0}, "on_each_pair's_order": {"agree": 2, "disagree": 1}, "mean_difference": 0.377, "mean_absolute_difference_as_percent_of_the_mean_size": 25.3, "mean_absolute_difference_in_changes_between_members_as_percent_of_their_mean_size": 86.0}, "ωB97M-V against r²SCAN+rVV10": {"on_each_member's_sign": {"agree": 2, "disagree": 0}, "on_each_pair's_order": {"agree": 1, "disagree": 0}, "mean_difference": 0.125, "mean_absolute_difference_as_percent_of_the_mean_size": 8.0, "mean_absolute_difference_in_changes_between_members_as_percent_of_their_mean_size": 24.4}}}]}